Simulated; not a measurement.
{"property": "nucleation of a metal on a surface: a small cluster, flat against heaped", "metal": "Ag", "atoms": 3, "substrate": "Ir(111)", "series": ["Ag clusters on Ir(111), by the number of atoms", "Clusters of 3 atoms on Ir(111), by the metal", "Clusters of 3 Ag atoms, by the substrate"], "slab": "The slab was cut from the bulk crystal, and its lowest 32 atoms are held. Its cell has 64 atoms.", "method": "Plane-wave PAW DFT, with a dipole correction, a 3×3 k-mesh and 0.15 eV of Gaussian smearing, from which the energies are extrapolated to none. r²SCAN+rVV10 (cutoff 570 eV) chose the structures. RPBE (420 eV) and PBEsol (420 eV) relaxed those again wherever they give a value, with no wider search. Each of these has its own lattice constant. In the DFT code each final energy had a search for lower electronic states with collinear spins, which doesn't try every magnetic order. There is no spin–orbit, zero-point or thermal term, and no vibrations were calculated. The free atom is in each method's lowest state, which needn't be the real atom's.", "search": "The learned potentials PET-MAD-S v1.6.0 and PET-OMat-S v1.0.0 (with D3) relaxed 200 random, grown and altered starts, and any that split or came within 4.3 Å of its periodic image was dropped. r²SCAN+rVV10 at 450 eV on a 2×2 k-mesh shifted off Γ began to relax 16 of their low structures, and went on with 7, of which 3 had the full settings. A potential also chose some of the relaxations' steps, but every structure here ends on DFT's own forces (at most 0.06 eV/Å, or 0.08 in the other relaxed methods).", "definitions": "A cluster is heaped if an atom sits on top of others, or stands over 1.2 Å above one and clearly further from the slab, so an upright one counts. Any other is called flat, and can be tilted, puckered or even three-dimensional. Either may be a saddle. One under which a bond of the slab has parted counts apart, as reacted. Reactions, alloying and defects weren't searched for. But for their difference, the energies are of the lower of flat and heaped, and a positive binding is a gain.", "known_errors": "This method missed our own marks against measurements. In r²SCAN+rVV10, dimers' binding on metals had a median error of 47% (0.09 eV; always guessing the measured median gives 34%), too strong in 6 of 14, with the right sign in 10 of 11 changes over 0.1 eV. Lone atoms' binding, nearly all on metals, had a median error of 26% (0.53 eV; always guessing the measured median gives 15%), too strong in 21 of 26, with the right sign in 48 of 62 changes over 0.1 eV. Whether the flat cluster of six is the lower gave the observed wetting in 50 of 59 pairs, and wrongly said 'wets' in 9 and 'does not wet' in 0, while guessing that metals alone are wetted gets 50. No nitride, silica or passivated face was among these. A search of twice the effort from another seed, on 25 random pairs of this sort, ended over 0.1 eV lower for 8 of 129 structures and as much higher for 1 (by at most 1.2 eV, or 11% of that one's binding against free atoms). It found 6 forms that the first hadn't, and missed 3. With a denser mesh (and a metal one layer thicker) or a wider sheet, the binding per atom of 12 clusters of four against free atoms moved by at most 0.09 eV (2%). Heaped less flat moved by at most 0.11 eV (10% of its mean size), but for one case whose new search missed the lowest heap, by 2.0 eV.", "energies_eV": {"heaped less flat, for the whole cluster (positive if flat is lower)": {"r²SCAN+rVV10": 1.28, "RPBE": 0.71, "PBEsol": 1.2}, "binding per atom, against lone adatoms": {"r²SCAN+rVV10": 0.11, "RPBE": 0.03, "PBEsol": 0.12}, "binding of the last atom, against a lone adatom": {"r²SCAN+rVV10": 0.25, "RPBE": 0.09, "PBEsol": 0.25}, "energy per atom over the bulk metal": {"r²SCAN+rVV10": 0.1, "RPBE": -0.06, "PBEsol": 0.11}, "binding per atom, against free atoms": {"r²SCAN+rVV10": 3.07, "RPBE": 2.07, "PBEsol": 2.98}}, "agreement_on_the_sign": {"heaped less flat, for the whole cluster (positive if flat is lower)": "all 3 methods agree", "binding per atom, against lone adatoms": "too close to tell, as a value is within 0.04 eV of zero"}, "structures_in_r²SCAN+rVV10": {"surface_cell_ang": [[10.84, 0.0], [5.42, 9.39]], "flat": {"shape": "planar", "raised_atoms": 0, "distances_between_neighbours_ang": [2.83, 2.83, 2.83], "each_atom's_nearest_in_the_slab_ang": ["Ir 2.74, Ir 2.78, Ir 2.78", "Ir 2.74, Ir 2.78, Ir 2.78", "Ir 2.74, Ir 2.78, Ir 2.78"], "heights_over_the_clean_slab's_highest_atom_but_H_ang": [2.27, 2.27, 2.27], "largest_move_of_a_slab_atom_but_H_ang": 0.05, "bader_charge_e": 0.47, "atoms'_Hirshfeld_moments_muB": [0.0, 0.0, 0.0], "moment_of_the_cell_muB": 0.0, "work_function_eV": 4.35, "binding_within_the_cluster_lifted_off_and_frozen_eV": 2.67, "binding_of_that_frozen_cluster_to_the_slab_eV": 6.55, "distance_to_its_periodic_image_ang": 8.0, "atoms_from_its_middle_ang": ["Ag 1.42 -0.82 0.00", "Ag -1.42 -0.82 0.00", "Ag 0.00 1.64 0.00"], "nearest_slab_atoms_ang": ["Ir 0.00 3.17 -2.27", "Ir 2.74 -1.59 -2.27", "Ir -2.75 -1.59 -2.27", "Ir -1.39 0.80 -2.26", "Ir 1.39 0.80 -2.26", "Ir 0.00 -1.61 -2.26"]}, "heaped": {"shape": "planar", "raised_atoms": 1, "distances_between_neighbours_ang": [2.66, 2.66, 2.81], "each_atom's_nearest_in_the_slab_ang": ["Ir 2.74, Ir 2.78, Ir 2.78", "Ir 2.74, Ir 2.78, Ir 2.78", "Ir 4.21"], "heights_over_the_clean_slab's_highest_atom_but_H_ang": [2.27, 2.27, 4.2], "largest_move_of_a_slab_atom_but_H_ang": 0.03, "bader_charge_e": 0.32, "atoms'_Hirshfeld_moments_muB": [0.0, 0.0, 0.0], "moment_of_the_cell_muB": 0.0, "work_function_eV": 4.59, "binding_within_the_cluster_lifted_off_and_frozen_eV": 2.87, "binding_of_that_frozen_cluster_to_the_slab_eV": 5.07, "distance_to_its_periodic_image_ang": 8.0, "atoms_from_its_middle_ang": ["Ag -1.40 0.39 -0.64", "Ag 1.40 0.39 -0.64", "Ag 0.00 -0.78 1.29"], "nearest_slab_atoms_ang": ["Ir 2.74 -0.37 -2.91", "Ir -2.74 -0.37 -2.91", "Ir 0.00 -0.39 -2.91", "Ir -1.37 2.01 -2.91", "Ir 1.37 2.01 -2.91"]}}, "lone_adatom": {"binding_against_the_free_atom_eV": {"r²SCAN+rVV10": 2.96, "RPBE": 2.04, "PBEsol": 2.86}, "in_r²SCAN+rVV10": {"each_atom's_nearest_in_the_slab_ang": ["Ir 2.72, Ir 2.72, Ir 2.72"], "heights_over_the_clean_slab's_highest_atom_but_H_ang": [2.21], "largest_move_of_a_slab_atom_but_H_ang": 0.03, "bader_charge_e": 0.25, "atoms'_Hirshfeld_moments_muB": [0.0], "moment_of_the_cell_muB": 0.0, "work_function_eV": 4.85}}, "free_atom's_unpaired_electrons": {"r²SCAN+rVV10": 1.0, "RPBE": 1.0, "PBEsol": 1.0}, "bulk_metal_cohesive_energy_eV": {"r²SCAN+rVV10": 3.17, "RPBE": 2.02, "PBEsol": 3.09}, "clean_slab_in_r²SCAN+rVV10": {"work_function_eV": 5.57}, "other_runs": "Those of the lone adatom, the clean slab and the other references are in this pair's record of two atoms, and each smaller cluster's in its own.", "run_times": ["search for a cluster's structures on the learned potential PET-MAD-S v1.6.0 (67 atoms): 282 s on 8 vCPUs (AMD EPYC).", "search for a cluster's structures on the learned potential PET-OMat-S v1.0.0 (67 atoms): 153 s on 8 vCPUs (AMD EPYC).", "r²SCAN+rVV10 points of a first look at a cluster (first steps chosen on PET-MAD-S v1.6.0, corrected to them), in the DFT code, 7 runs (67 atoms): 75 to 196 s each on 8 vCPUs (AMD EPYC, AMD EPYC 9755, Intel Xeon).", "r²SCAN+rVV10 points of a first look at a cluster (first steps chosen on PET-OMat-S v1.0.0, corrected to them), in the DFT code, 9 runs (67 atoms): 117 to 173 s each on 8 vCPUs (AMD EPYC 9755, Intel Xeon).", "r²SCAN+rVV10 points that relax a cluster, with the search for lower states (first steps chosen on PET-MAD-S v1.6.0, corrected to them), in the DFT code, 2 runs (67 atoms): 914 to 1,232 s each on 16 vCPUs (Intel Xeon).", "r²SCAN+rVV10 points that relax a cluster, with the search for lower states (first steps chosen on PET-OMat-S v1.0.0, corrected to them), in the DFT code (67 atoms): 1,686 s on 16 vCPUs (AMD EPYC 9755).", "RPBE points that relax a cluster, with the search for lower states (first steps chosen on PET-MAD-S v1.6.0, corrected to them), in the DFT code (67 atoms): 250 s on 16 vCPUs (AMD EPYC).", "PBEsol points that relax a cluster, with the search for lower states (first steps chosen on PET-MAD-S v1.6.0, corrected to them), in the DFT code (67 atoms): 443 s on 16 vCPUs (Intel Xeon).", "r²SCAN+rVV10 single points of a cluster lifted off its slab, with the search for lower states, in the DFT code, 2 runs (3 atoms): 92 to 167 s each on 8 vCPUs (AMD EPYC 9755, Intel Xeon).", "RPBE points that relax a cluster, with the search for lower states (first steps chosen on PET-OMat-S v1.0.0, corrected to them), in the DFT code (67 atoms): 739 s on 16 vCPUs (Intel Xeon).", "PBEsol points that relax a cluster, with the search for lower states (first steps chosen on PET-OMat-S v1.0.0, corrected to them), in the DFT code (67 atoms): 289 s on 16 vCPUs (Intel Xeon)."]}